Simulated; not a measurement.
{"material": "I-42d SiO₂(001) on P4₂/mnm SnO₂(100)", "family": "junctions of semiconductors and insulators", "design": {"substrate": "SnO2", "film": "SiO2 I-42d", "fit": 1}, "method": "One abrupt interface between two stoichiometric slabs in vacuum, at 0 K, with the film strained to the substrate. Indices are on the axes of each space group's standard setting. Each crystal was relaxed beforehand in r²SCAN+rVV10 in VASP. The learned potential PET-MAD ranked its faces and endings, and with D3 chose the arrangement, and but for magnetic metals and some other magnets set the film's thinning and inner displacements and each slab's far face, which DFT holds as they are. r²SCAN+rVV10 in our DFT code (PAW, 480 eV, dipole correction) relaxed up to 6 Å on each side of the interface, and the same atoms of each slab alone, for up to three pairs of endings. The values are those of the pair with the highest work of separation less the cost of its two cuts, which is the potential's less what the bare slabs gain in DFT. Band edges are those of the unstrained bulk crystals in HSE06, plus any spin–orbit shift from r²SCAN in VASP, lined up by the atoms' potentials in each slab's middle, and followed to the interface along any field there.", "check_against_measurements": {"summary": "The valence offsets were compared with published measurements on 103 pairs, whatever face was measured, and the conduction offsets on 40, many of them derived from measured gaps. They were 0.91 and 0.93 eV off (root mean square). Half of the valence offsets were within 0.38 eV, but 19 missed by over 1 eV, and the worst by 3.9 eV. Sorted afterwards, those with a face that is said to be made neutral by a partly filled plane, or with a warning of a field, did no better than predicting no change, and those with a gap of over 6 eV were about 1.2 eV off. The work and the dipole are unchecked. About a fifth of the library was added after this comparison: most of its magnets, ordered alloys and semimetals, every crystal of over 24 atoms, and those with Pr, Nd or a noble gas.", "properties": {"valence offset": {"bar": "missed, with a mean error in a change of 0.92 eV, against a bar of 0.35 and 1.76 for predicting no change", "least_change_taken_as_resolved": "0.95 eV"}, "conduction offset": {"bar": "missed, with a mean error in a change of 0.70 eV, against a bar of 0.35 and 1.42 for predicting no change", "least_change_taken_as_resolved": "0.95 eV"}}}, "known_limit": "Our DFT code often warns that a k-mesh, which is shifted off Γ, lacks the crystal's symmetry. For 107 bulk crystals with that warning, the HSE06 gaps were within 0.1 eV of VASP's. Its effect on the slabs is untested.", "warnings": ["Nothing tests how far the two crystals would react in time, or whether this interface could be grown. Other faces, endings or oxygen contents can give very different values."], "caution": "Some of these results are doubtful; see the notes after them.", "substrate": {"formula": "SnO2", "space_group": "P4_2/mnm", "lattice_lengths_A": [4.752, 4.752, 3.205], "face": "(100)", "cells_in_the_ending": 1, "outer_planes_before_relaxing": "O, Sn at 0.9 Å, O at 1.8 Å, O at 2.4 Å", "on_the_relaxed_bare_face": "each element's outermost atom lies at a depth of 0.0 Å for O and 1.0 Å for Sn", "hse06_gap_eV": 2.85, "r2scan_rvv10_gap_without_spin_orbit_coupling_eV": 1.75, "spin_orbit_coupling_included": true, "bare_ionisation_energy_eV": 9.28, "bare_electron_affinity_eV": 6.43}, "film": {"formula": "SiO2", "space_group": "I-42d", "lattice_lengths_A": [4.886, 4.886, 7.298], "face": "(001)", "cells_in_the_ending": 1, "outer_planes_before_relaxing": "O, Si at 0.9 Å, O₂ at 1.8 Å, Si at 2.7 Å (the cut goes through a plane of O₂, and leaves it partly filled, with O)", "on_the_relaxed_bare_face": "each element's outermost atom lies at a depth of 0.0 Å for O and 1.1 Å for Si", "note": "The lattice lengths are the unstrained crystal's, and the bare levels the strained film's.", "hse06_gap_eV": 7.83, "r2scan_rvv10_gap_without_spin_orbit_coupling_eV": 6.53, "spin_orbit_coupling_included": false, "bare_ionisation_energy_eV": 9.71, "bare_electron_affinity_eV": 1.88}, "fit": "2 cells of SiO₂(001) on 3 of SnO₂(100), with [010] along [010], in 45.7 Å² and 132 atoms; the film is strained by −1.6% and −2.7% in the plane and +1.2% along its normal", "values": {"valence_offset_eV": -0.47, "conduction_offset_eV": 4.5, "work_of_separation_J_per_m2": 1.33, "shortest_distance_across_A": 1.67, "interface_dipole_eV": -0.05, "alignment": "straddling (type I), with the lower conduction edge in SnO₂ and the higher valence edge in SnO₂"}, "standard_errors": {}, "definitions": {"valence_offset_eV": "The film's valence edge less the substrate's.", "conduction_offset_eV": "The film's conduction edge less the substrate's.", "work_of_separation_J_per_m2": "The energy to part the interface into two relaxed slabs, with the film still strained.", "shortest_distance_across_A": "The shortest distance between an atom of the substrate and one of the film.", "interface_dipole_eV": "How far joining raises the film's levels against the substrate's, from where a common vacuum level puts them."}, "search": ["the learned potential PET-MAD, with D3's dispersion, relaxed 32 placings, and has a work of separation of 1.25 J/m² for this one", "SnO₂ ends, before relaxing and in one cell of its face, in O, Sn at 0.9 Å, O at 1.8 Å, O at 2.4 Å", "SiO₂ ends, before relaxing and in one cell of its face, in O, Si at 0.9 Å, O₂ at 1.8 Å, Si at 2.7 Å (the cut goes through a plane of O₂, and leaves it partly filled, with O)"], "other_endings": [], "bonding": "shortest distance across 1.67 Å (Si–O, the film's atom first); contacts within 1.17 times their covalent radii and 0.7 Å of both atoms' shortest: Si–O 4.4 per nm² at 1.67–1.71 Å, O–Sn 4.4 per nm² at 2.00–2.04 Å", "structure": {"cell_A": [[0.0, 4.752, 0.0], [-9.614, 0.0, 0.0], [0.0, 0.0, 50.4]], "symbols": "O Sn O O Sn O O Sn O O Sn O O Sn O O Sn O O Sn O O Sn O O Sn O O Sn O O Sn O O Sn O O Sn O O Sn O O Sn O O Sn O O Sn O O Sn O O Sn O O Sn O O Sn O O Sn O O Sn O O Sn O O Si O O Si O O Si O O Si O O Si O O Si O O Si O O Si O O Si O O Si O O Si O O Si O O Si O O Si O O Si O O Si O O Si O O Si O O Si O O Si O", "substrate_atoms": 72, "positions_from_the_learned_potential_A": [[-6.41, 1.73, 6.73], [-4.81, 2.32, 7.77], [-6.41, 3.43, 8.63], [-4.81, 0.97, 9.28], [-6.41, 0.01, 10.17], [-4.81, 3.82, 11.08], [-6.41, 1.45, 11.63], [-4.81, 2.38, 12.54], [-6.41, 3.3, 13.46], [-4.81, 0.92, 13.99], [-6.41, 0.0, 14.92], [-4.81, 3.83, 15.84], [-6.41, 1.45, 16.37], [-4.81, 2.38, 17.29], [-6.41, 3.3, 18.22], [-4.81, 0.92, 18.75], [-6.41, 0.0, 19.67], [-4.82, 3.83, 20.59], [-6.42, 1.43, 21.17], [-4.82, 2.35, 22.03], [-6.4, 3.3, 23.0], [-4.75, 0.91, 23.6], [-6.42, 4.75, 24.47], [-4.74, 3.5, 25.15], [-3.21, 1.73, 6.73], [-1.6, 2.32, 7.77], [-3.2, 3.43, 8.63], [-1.6, 0.97, 9.28], [-3.21, 0.01, 10.17], [-1.6, 3.82, 11.08], [-3.2, 1.45, 11.63], [-1.6, 2.38, 12.54], [-3.2, 3.3, 13.46], [-1.6, 0.92, 13.99], [-3.2, 0.0, 14.92], [-1.6, 3.83, 15.84], [-3.2, 1.45, 16.37], [-1.6, 2.38, 17.29], [-3.2, 3.3, 18.22], [-1.6, 0.92, 18.75], [-3.2, 0.0, 19.67], [-1.6, 3.84, 20.57], [-3.22, 1.45, 21.1], [-1.58, 2.39, 22.0], [-3.21, 3.28, 22.86], [-1.66, 0.95, 23.39], [-3.16, 4.65, 24.32], [-1.69, 4.05, 25.4], [-0.0, 1.73, 6.73], [-8.01, 2.32, 7.77], [-9.61, 3.43, 8.63], [-8.01, 0.97, 9.28], [-0.0, 0.01, 10.17], [-8.01, 3.82, 11.08], [-9.61, 1.45, 11.63], [-8.01, 2.38, 12.54], [0.0, 3.3, 13.46], [-8.01, 0.92, 13.99], [0.0, 0.0, 14.92], [-8.01, 3.83, 15.84], [0.0, 1.45, 16.37], [-8.01, 2.38, 17.29], [0.0, 3.3, 18.22], [-8.01, 0.92, 18.75], [0.0, 0.0, 19.67], [-8.01, 3.83, 20.6], [-9.58, 1.46, 21.13], [-8.02, 2.4, 22.1], [-0.01, 3.34, 22.99], [-8.0, 0.89, 23.54], [-0.09, 0.13, 24.47], [-8.0, 3.75, 25.41], [-5.73, 0.72, 43.67], [-4.71, 0.21, 42.68], [-4.61, 3.47, 42.13], [-8.47, 1.08, 41.8], [-8.81, 2.46, 41.03], [-7.51, 3.09, 40.33], [-5.11, 2.1, 39.92], [-6.44, 2.67, 39.2], [-7.11, 1.54, 38.27], [-6.0, 3.92, 38.3], [-6.56, 0.34, 37.34], [-5.36, 0.9, 36.42], [-7.76, 4.53, 36.42], [-4.16, 0.34, 35.51], [-4.72, 3.9, 34.58], [-8.39, 1.53, 34.57], [-8.96, 2.72, 33.65], [-7.76, 3.28, 32.73], [-5.36, 2.16, 32.73], [-6.56, 2.72, 31.81], [-7.09, 1.56, 30.85], [-5.92, 3.94, 30.97], [-6.52, 0.32, 29.98], [-5.35, 0.82, 28.98], [-7.77, 4.44, 29.21], [-4.26, 0.08, 28.04], [-4.93, 3.41, 27.61], [-8.17, 1.69, 27.63], [-8.79, 2.71, 26.51], [-6.27, 1.5, 25.86], [-0.92, 0.72, 43.67], [-9.52, 0.21, 42.68], [-9.42, 3.47, 42.13], [-3.66, 1.08, 41.8], [-4.0, 2.46, 41.03], [-2.7, 3.09, 40.33], [-0.31, 2.1, 39.92], [-1.63, 2.67, 39.2], [-2.3, 1.54, 38.27], [-1.19, 3.92, 38.3], [-1.75, 0.34, 37.34], [-0.55, 0.9, 36.42], [-2.96, 4.53, 36.42], [-8.96, 0.34, 35.51], [-9.53, 3.9, 34.58], [-3.59, 1.53, 34.57], [-4.16, 2.72, 33.65], [-2.96, 3.28, 32.73], [-0.55, 2.16, 32.73], [-1.75, 2.72, 31.81], [-2.36, 1.5, 30.92], [-1.24, 3.89, 30.84], [-1.79, 0.36, 29.93], [-0.53, 0.97, 29.13], [-2.92, 4.59, 28.89], [-8.9, 0.39, 28.28], [-9.47, 3.93, 27.37], [-3.93, 1.12, 26.76], [-4.99, 2.35, 26.35], [-0.11, 1.77, 25.64]], "relaxed_positions_A": [[-6.41, 1.73, 6.73], [-4.81, 2.32, 7.77], [-6.41, 3.43, 8.63], [-4.81, 0.97, 9.28], [-6.41, 0.01, 10.17], [-4.81, 3.82, 11.08], [-6.41, 1.45, 11.63], [-4.81, 2.38, 12.54], [-6.41, 3.3, 13.46], [-4.81, 0.92, 13.99], [-6.41, 0.0, 14.92], [-4.81, 3.83, 15.84], [-6.41, 1.45, 16.37], [-4.81, 2.38, 17.29], [-6.41, 3.3, 18.22], [-4.81, 0.92, 18.75], [-6.41, 0.0, 19.67], [-4.82, 3.82, 20.59], [-6.42, 1.43, 21.17], [-4.82, 2.35, 22.03], [-6.4, 3.3, 22.99], [-4.76, 0.91, 23.59], [-6.42, 4.75, 24.47], [-4.74, 3.49, 25.14], [-3.21, 1.73, 6.73], [-1.6, 2.32, 7.77], [-3.2, 3.43, 8.63], [-1.6, 0.97, 9.28], [-3.21, 0.01, 10.17], [-1.6, 3.82, 11.08], [-3.2, 1.45, 11.63], [-1.6, 2.38, 12.54], [-3.2, 3.3, 13.46], [-1.6, 0.92, 13.99], [-3.2, 0.0, 14.92], [-1.6, 3.83, 15.84], [-3.2, 1.45, 16.37], [-1.6, 2.38, 17.29], [-3.2, 3.3, 18.22], [-1.6, 0.92, 18.75], [-3.2, 0.0, 19.67], [-1.6, 3.83, 20.57], [-3.22, 1.45, 21.1], [-1.58, 2.39, 22.0], [-3.21, 3.29, 22.86], [-1.66, 0.95, 23.39], [-3.17, 4.65, 24.32], [-1.69, 4.04, 25.39], [-0.0, 1.73, 6.73], [-8.01, 2.32, 7.77], [-9.61, 3.43, 8.63], [-8.01, 0.97, 9.28], [-0.0, 0.01, 10.17], [-8.01, 3.82, 11.08], [-9.61, 1.45, 11.63], [-8.01, 2.38, 12.54], [0.0, 3.3, 13.46], [-8.01, 0.92, 13.99], [0.0, 0.0, 14.92], [-8.01, 3.83, 15.84], [0.0, 1.45, 16.37], [-8.01, 2.38, 17.29], [0.0, 3.3, 18.22], [-8.01, 0.92, 18.75], [0.0, 0.0, 19.67], [-8.01, 3.82, 20.6], [-9.59, 1.46, 21.12], [-8.02, 2.4, 22.09], [-0.01, 3.35, 22.98], [-8.0, 0.89, 23.53], [-0.09, 0.12, 24.47], [-7.99, 3.74, 25.41], [-5.73, 0.72, 43.65], [-4.7, 0.21, 42.66], [-4.61, 3.47, 42.11], [-8.47, 1.07, 41.79], [-8.8, 2.45, 41.02], [-7.5, 3.09, 40.32], [-5.11, 2.09, 39.9], [-6.43, 2.66, 39.18], [-7.11, 1.54, 38.25], [-5.99, 3.92, 38.28], [-6.56, 0.34, 37.32], [-5.36, 0.9, 36.4], [-7.76, 4.53, 36.41], [-4.15, 0.34, 35.49], [-4.72, 3.9, 34.56], [-8.39, 1.52, 34.56], [-8.96, 2.71, 33.63], [-7.76, 3.28, 32.71], [-5.36, 2.15, 32.71], [-6.56, 2.71, 31.79], [-7.09, 1.55, 30.83], [-5.92, 3.93, 30.94], [-6.51, 0.31, 29.97], [-5.35, 0.82, 28.96], [-7.76, 4.43, 29.18], [-4.25, 0.08, 28.03], [-4.91, 3.4, 27.6], [-8.17, 1.68, 27.6], [-8.8, 2.71, 26.5], [-6.26, 1.49, 25.85], [-0.92, 0.72, 43.65], [-9.51, 0.21, 42.66], [-9.41, 3.47, 42.11], [-3.66, 1.07, 41.79], [-4.0, 2.45, 41.02], [-2.7, 3.09, 40.32], [-0.3, 2.09, 39.9], [-1.62, 2.66, 39.18], [-2.3, 1.54, 38.25], [-1.19, 3.92, 38.28], [-1.75, 0.34, 37.32], [-0.55, 0.9, 36.4], [-2.95, 4.53, 36.41], [-8.96, 0.34, 35.49], [-9.53, 3.9, 34.56], [-3.58, 1.52, 34.56], [-4.15, 2.71, 33.63], [-2.95, 3.28, 32.71], [-0.55, 2.15, 32.71], [-1.75, 2.71, 31.79], [-2.36, 1.5, 30.9], [-1.23, 3.88, 30.82], [-1.78, 0.36, 29.92], [-0.53, 0.97, 29.12], [-2.91, 4.59, 28.88], [-8.9, 0.39, 28.27], [-9.48, 3.93, 27.36], [-3.92, 1.11, 26.74], [-4.98, 2.35, 26.34], [-0.12, 1.77, 25.61]], "largest_force_eV_per_A": 0.074}, "notes_on_the_results": {"warnings": ["SiO₂'s bare levels, and so the dipole, are those of its partly filled plane, and may be far from a real surface's. So may the line-up, where the crystals hardly bond.", "The joined cell has rearranged, moving an atom of O in SiO₂ by 1.2 Å, and another search could end elsewhere.", "Alone, the slab of SiO₂ has rearranged, moving an atom of O by 2.4 Å. Its bare levels are that slab's, and the work is measured against it."]}, "run_times": ["structure search with the learned potential PET-MAD and D3 (132 atoms): 253 s on 16 vCPUs (Intel Xeon).", "r²SCAN+rVV10 potentials and edges of a bulk crystal in our DFT code, 2 runs (6 atoms): 6 s each on 16 vCPUs (AMD EPYC, Intel Xeon).", "HSE06 band edges of a bulk crystal in our DFT code, 2 runs (6 atoms): 5 to 8 s each on 16 vCPUs (AMD EPYC).", "r²SCAN+rVV10 relaxation of a slab in our DFT code, 3 runs (60 to 132 atoms): 49 to 153 s each on 16 vCPUs (AMD EPYC, Intel Xeon).", "r²SCAN+rVV10 single point of a slab in our DFT code, 3 runs (60 to 132 atoms): 23 to 78 s each on 16 vCPUs (AMD EPYC)."]}